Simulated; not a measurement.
{"formula": "MnPd7", "space_group": "Cmmm", "property": "Bader charges", "method": {"name": "r²SCAN, with Bader's analysis of the density", "program": "our DFT code", "known_error": "In our tests on over 100 crystals, our DFT code's and VASP's mean charges of an element differed by 0.01 e in the median, and by about 0.3 e at most, in perchlorates, where our DFT code's match a calculation with all the electrons."}, "notes": ["Sites are numbered by element in the order of the structure's list, and are given only where an element's atoms differ by 0.05 e or more.", "A Bader charge is not an oxidation state: in a salt it's usually smaller, and in an alloy it also counts how the atoms share the space.", "Our own script averages the atoms' charges, and gives any maximum of the density on a bond between two like atoms of a non-metal or metalloid to those atoms.", "Electrons between the atoms, as in an electride, count as an atom's unless the density has a maximum there.", "The remaining notes are on the crystal's structure and ground state.", "r²SCAN can give a metal moments that are too large, or that the real one lacks, and can choose the wrong order."], "structure": {"cell": {"a": 5.518, "b": 11.062, "c": 3.913}, "sites": [["Mn", "2a", 0, 0, 0], ["Pd", "2b", 0.5, 0, 0], ["Pd", "4i", 0, 0.2464, 0], ["Pd", "8q", 0.2491, 0.1241, 0.5]], "relaxed_in": "r²SCAN", "starting_structure": "a guess, made by putting other elements into another crystal's structure, and relaxing or resizing it with learned potentials"}, "values": {"mean_charges_e": {"Mn": 0.98, "Pd": -0.14}, "charges_of_unlike_sites_e": {"Pd1": -0.15, "Pd2": -0.1, "Pd3": -0.16}, "mean_basin_volumes_Å3": {"Mn": 10.7, "Pd": 15.5}}, "ground_state": {"method": "r²SCAN", "program": "our DFT code", "energy_above_hull_meV_per_atom": 3, "magnetic_order": "ferromagnetic"}, "run_times": {"this_property": ["Our DFT code, r²SCAN single point with Bader charges (8 atoms, 864 k-points, spin-polarised): 48 s on 16 vCPUs (AMD EPYC)."]}}